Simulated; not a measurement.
{"series": "Selective deposition: Hf(MeCp)₂Me₂ [dimethylbis(methylcyclopentadienyl)hafnium] on a layer of each inhibitor on bare Ru(0001)", "what_changes": "the inhibitor", "about": "These values are gathered from the members' own records, and the series may have further members that aren't given here. A pair of members is compared in the methods that have both. The methods disagree on it if two put it in opposite orders, each by more than any stated margin, and it's otherwise too close to tell if one is within that margin. Signs are counted likewise. A percentage is null where the mean size is within the margin. Agreement between methods doesn't show that they're right.", "quantities": [{"quantity": "the whole precursor's adsorption energy on the full layer, in eV", "methods_and_checks": ["Plane-wave PAW DFT on slabs in the DFT code. Learned potentials proposed the structures, r²SCAN+rVV10 converged them, and any other method is a single point on those. Energies have no zero-point terms. Each member has the fastest of its searched reactions, by transition-state theory at 250 °C and 10 Pa, so the sort can change along the series. A product can fall back until its by-product leaves, or until a further step uses it up, which is assumed to take a second. An H atom that splits off an arriving molecule on a metal is assumed not to return. The layer is one packing in a small periodic cell, on an ideal slab, and a missing molecule repeats in every cell. A real layer has a range of gaps, and boundaries and dirt, and can spread aside to make room. A co-reactant can also change it, as by hydrolysing a silane's remaining ligands. So these numbers don't say whether a real film grows. No barrier in a layer has been checked against a measurement. Forty cases on layers were searched again, from another seed and with twice the effort. In r²SCAN+rVV10, 76 bound states moved by 0.06 eV on average (5% of the binding), and three were lower by 0.2 to 0.9 eV. 126 reactions' tops moved by 0.15 eV (13% of their mean distance from the gas's level): 12 were lower by 0.2 to 1.3 eV, and 14 higher by 0.2 to 1.0. So the fastest rate at 250 °C moved over a hundredfold on 17 of 75 faces. Both searches share their potentials and their rules for sites, and can miss the same path. These are calculated steps on ideal slabs, and no forecast of whether or where a film grows, even where the methods agree. A rule that we built on such steps called 22 of 50 published cases of selective deposition rightly (44%), where always saying “no selectivity” gets 25."], "members": [{"member": "BuSH [butanethiol]", "r²SCAN+rVV10": -0.6, "rev-vdW-DF2": -0.51, "optB88-vdW": -0.8}, {"member": "SiMe₃(NMe₂) [(dimethylamino)trimethylsilane]", "r²SCAN+rVV10": -0.75, "rev-vdW-DF2": -0.66, "optB88-vdW": -0.92}, {"member": "aniline", "r²SCAN+rVV10": -1.04, "rev-vdW-DF2": -0.83, "optB88-vdW": -1.12}], "agreement": {"margin": 0.1, "all methods": {"on_each_member's_sign": {"agree": 3, "disagree": 0}, "on_each_pair's_order": {"agree": 3, "disagree": 0}}, "rev-vdW-DF2 against r²SCAN+rVV10": {"on_each_member's_sign": {"agree": 3, "disagree": 0}, "on_each_pair's_order": {"agree": 3, "disagree": 0}, "mean_difference": 0.13, "mean_absolute_difference_as_percent_of_the_mean_size": 16.3, "mean_absolute_difference_in_changes_between_members_as_percent_of_their_mean_size": 27.3}, "optB88-vdW against r²SCAN+rVV10": {"on_each_member's_sign": {"agree": 3, "disagree": 0}, "on_each_pair's_order": {"agree": 3, "disagree": 0}, "mean_difference": -0.15, "mean_absolute_difference_as_percent_of_the_mean_size": 18.8, "mean_absolute_difference_in_changes_between_members_as_percent_of_their_mean_size": 27.3}}}, {"quantity": "the energy of the fastest reaction's top on the full layer, from the reactants, in eV", "methods_and_checks": ["Plane-wave PAW DFT on slabs in the DFT code. Learned potentials proposed the structures, r²SCAN+rVV10 converged them, and any other method is a single point on those. Energies have no zero-point terms. Each member has the fastest of its searched reactions, by transition-state theory at 250 °C and 10 Pa, so the sort can change along the series. A product can fall back until its by-product leaves, or until a further step uses it up, which is assumed to take a second. An H atom that splits off an arriving molecule on a metal is assumed not to return. The layer is one packing in a small periodic cell, on an ideal slab, and a missing molecule repeats in every cell. A real layer has a range of gaps, and boundaries and dirt, and can spread aside to make room. A co-reactant can also change it, as by hydrolysing a silane's remaining ligands. So these numbers don't say whether a real film grows. No barrier in a layer has been checked against a measurement. Forty cases on layers were searched again, from another seed and with twice the effort. In r²SCAN+rVV10, 76 bound states moved by 0.06 eV on average (5% of the binding), and three were lower by 0.2 to 0.9 eV. 126 reactions' tops moved by 0.15 eV (13% of their mean distance from the gas's level): 12 were lower by 0.2 to 1.3 eV, and 14 higher by 0.2 to 1.0. So the fastest rate at 250 °C moved over a hundredfold on 17 of 75 faces. Both searches share their potentials and their rules for sites, and can miss the same path. These are calculated steps on ideal slabs, and no forecast of whether or where a film grows, even where the methods agree. A rule that we built on such steps called 22 of 50 published cases of selective deposition rightly (44%), where always saying “no selectivity” gets 25."], "members": [{"member": "BuSH [butanethiol]", "note": "[C₄H₉S]* + Hf(MeCp)₂Me₂ → Me* + [C₄H₉S]Hf(MeCp)₂Me, where the inhibitor's group is in square brackets. Its top is a constrained structure, and no saddle. ", "r²SCAN+rVV10": 3.38, "rev-vdW-DF2": 3.34, "optB88-vdW": 3.01}, {"member": "SiMe₃(NMe₂) [(dimethylamino)trimethylsilane]", "note": "Hf(MeCp)₂Me₂ → C₁₄H₁₉Hf* + H*, by C–H scission. Somewhere on its path inhibitors have moved across the face, with no barrier calculated for that.", "r²SCAN+rVV10": 0.66, "rev-vdW-DF2": 0.98, "optB88-vdW": 0.68}, {"member": "aniline", "note": "Hf(MeCp)₂Me₂ → C₁₄H₁₉Hf* + H*, by C–H scission.", "r²SCAN+rVV10": -0.65, "rev-vdW-DF2": -0.3, "optB88-vdW": -0.42}], "agreement": {"margin": 0.1, "all methods": {"on_each_member's_sign": {"agree": 3, "disagree": 0}, "on_each_pair's_order": {"agree": 3, "disagree": 0}}, "rev-vdW-DF2 against r²SCAN+rVV10": {"on_each_member's_sign": {"agree": 3, "disagree": 0}, "on_each_pair's_order": {"agree": 3, "disagree": 0}, "mean_difference": 0.21, "mean_absolute_difference_as_percent_of_the_mean_size": 15.1, "mean_absolute_difference_in_changes_between_members_as_percent_of_their_mean_size": 9.7}, "optB88-vdW against r²SCAN+rVV10": {"on_each_member's_sign": {"agree": 3, "disagree": 0}, "on_each_pair's_order": {"agree": 3, "disagree": 0}, "mean_difference": -0.04, "mean_absolute_difference_as_percent_of_the_mean_size": 13.2, "mean_absolute_difference_in_changes_between_members_as_percent_of_their_mean_size": 14.9}}}, {"quantity": "the whole precursor's adsorption energy on the layer with one molecule missing, in eV", "methods_and_checks": ["Plane-wave PAW DFT on slabs in the DFT code. Learned potentials proposed the structures, r²SCAN+rVV10 converged them, and any other method is a single point on those. Energies have no zero-point terms. Each member has the fastest of its searched reactions, by transition-state theory at 250 °C and 10 Pa, so the sort can change along the series. A product can fall back until its by-product leaves, or until a further step uses it up, which is assumed to take a second. An H atom that splits off an arriving molecule on a metal is assumed not to return. The layer is one packing in a small periodic cell, on an ideal slab, and a missing molecule repeats in every cell. A real layer has a range of gaps, and boundaries and dirt, and can spread aside to make room. A co-reactant can also change it, as by hydrolysing a silane's remaining ligands. So these numbers don't say whether a real film grows. No barrier in a layer has been checked against a measurement. Forty cases on layers were searched again, from another seed and with twice the effort. In r²SCAN+rVV10, 76 bound states moved by 0.06 eV on average (5% of the binding), and three were lower by 0.2 to 0.9 eV. 126 reactions' tops moved by 0.15 eV (13% of their mean distance from the gas's level): 12 were lower by 0.2 to 1.3 eV, and 14 higher by 0.2 to 1.0. So the fastest rate at 250 °C moved over a hundredfold on 17 of 75 faces. Both searches share their potentials and their rules for sites, and can miss the same path. These are calculated steps on ideal slabs, and no forecast of whether or where a film grows, even where the methods agree. A rule that we built on such steps called 22 of 50 published cases of selective deposition rightly (44%), where always saying “no selectivity” gets 25."], "members": [{"member": "BuSH [butanethiol]", "r²SCAN+rVV10": -0.7, "rev-vdW-DF2": -0.63, "optB88-vdW": -0.95}, {"member": "aniline", "r²SCAN+rVV10": -2.28, "rev-vdW-DF2": -1.72, "optB88-vdW": -1.44}], "agreement": {"margin": 0.1, "all methods": {"on_each_member's_sign": {"agree": 2, "disagree": 0}, "on_each_pair's_order": {"agree": 1, "disagree": 0}}, "rev-vdW-DF2 against r²SCAN+rVV10": {"on_each_member's_sign": {"agree": 2, "disagree": 0}, "on_each_pair's_order": {"agree": 1, "disagree": 0}, "mean_difference": 0.315, "mean_absolute_difference_as_percent_of_the_mean_size": 21.1, "mean_absolute_difference_in_changes_between_members_as_percent_of_their_mean_size": 31.0}, "optB88-vdW against r²SCAN+rVV10": {"on_each_member's_sign": {"agree": 2, "disagree": 0}, "on_each_pair's_order": {"agree": 1, "disagree": 0}, "mean_difference": 0.295, "mean_absolute_difference_as_percent_of_the_mean_size": 36.6, "mean_absolute_difference_in_changes_between_members_as_percent_of_their_mean_size": 69.0}}}, {"quantity": "the energy of the fastest reaction's top on the layer with one molecule missing, from the reactants, in eV", "methods_and_checks": ["Plane-wave PAW DFT on slabs in the DFT code. Learned potentials proposed the structures, r²SCAN+rVV10 converged them, and any other method is a single point on those. Energies have no zero-point terms. Each member has the fastest of its searched reactions, by transition-state theory at 250 °C and 10 Pa, so the sort can change along the series. A product can fall back until its by-product leaves, or until a further step uses it up, which is assumed to take a second. An H atom that splits off an arriving molecule on a metal is assumed not to return. The layer is one packing in a small periodic cell, on an ideal slab, and a missing molecule repeats in every cell. A real layer has a range of gaps, and boundaries and dirt, and can spread aside to make room. A co-reactant can also change it, as by hydrolysing a silane's remaining ligands. So these numbers don't say whether a real film grows. No barrier in a layer has been checked against a measurement. Forty cases on layers were searched again, from another seed and with twice the effort. In r²SCAN+rVV10, 76 bound states moved by 0.06 eV on average (5% of the binding), and three were lower by 0.2 to 0.9 eV. 126 reactions' tops moved by 0.15 eV (13% of their mean distance from the gas's level): 12 were lower by 0.2 to 1.3 eV, and 14 higher by 0.2 to 1.0. So the fastest rate at 250 °C moved over a hundredfold on 17 of 75 faces. Both searches share their potentials and their rules for sites, and can miss the same path. These are calculated steps on ideal slabs, and no forecast of whether or where a film grows, even where the methods agree. A rule that we built on such steps called 22 of 50 published cases of selective deposition rightly (44%), where always saying “no selectivity” gets 25."], "members": [{"member": "BuSH [butanethiol]", "note": "Hf(MeCp)₂Me₂ → C₁₄H₁₉Hf* + H*, by C–H scission.", "r²SCAN+rVV10": 1.35, "rev-vdW-DF2": 1.65, "optB88-vdW": 1.24}, {"member": "SiMe₃(NMe₂) [(dimethylamino)trimethylsilane]", "note": "Hf(MeCp)₂Me₂ → C₁₄H₁₉Hf* + H*, by C–H scission, where the product has changes beyond this equation (1 CH₃ parted from the Hf). Somewhere on its path other bonds changed too, or an inhibitor was pushed up.", "r²SCAN+rVV10": -1.61, "rev-vdW-DF2": -1.09, "optB88-vdW": -0.99}, {"member": "aniline", "note": "Hf(MeCp)₂Me₂ → C₁₄H₁₉Hf* + H*, by C–H scission.", "r²SCAN+rVV10": -1.8, "rev-vdW-DF2": -1.21, "optB88-vdW": -0.93}], "agreement": {"margin": 0.1, "all methods": {"on_each_member's_sign": {"agree": 3, "disagree": 0}, "on_each_pair's_order": {"agree": 2, "disagree": 0, "too_close_to_tell": 1}}, "rev-vdW-DF2 against r²SCAN+rVV10": {"on_each_member's_sign": {"agree": 3, "disagree": 0}, "on_each_pair's_order": {"agree": 3, "disagree": 0}, "mean_difference": 0.47, "mean_absolute_difference_as_percent_of_the_mean_size": 29.6, "mean_absolute_difference_in_changes_between_members_as_percent_of_their_mean_size": 9.2}, "optB88-vdW against r²SCAN+rVV10": {"on_each_member's_sign": {"agree": 3, "disagree": 0}, "on_each_pair's_order": {"agree": 2, "disagree": 0, "too_close_to_tell": 1}, "mean_difference": 0.46, "mean_absolute_difference_as_percent_of_the_mean_size": 33.6, "mean_absolute_difference_in_changes_between_members_as_percent_of_their_mean_size": 31.1}}}]}